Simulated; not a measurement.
{"formula": "Cs2AgH3", "space_group": "C2/c", "property": "band gap", "method": {"name": "HSE06, without phonons or spin–orbit coupling, but for the values that name the coupling", "program": "dft", "known_error": "In our tests on 80 compounds of Cu or Ag, HSE06 missed the measured gap by 0.35 eV on average, and was usually too narrow."}, "notes": ["Coordinates of k are in the reciprocal axes of the conventional cell."], "values": {"band_gap_eV": 2.85, "gap_type": "indirect", "valence_top_at": "Γ", "conduction_bottom_at": "zone-boundary point k = (1, 0, 0)", "least_direct_gap_eV": 3.09, "least_direct_gap_at": "zone-boundary point k = (1, 0, 0)", "band_gap_with_spin_orbit_eV": 2.84}, "structure": {"cell": {"a": 11.29, "b": 7.381, "c": 8.532, "beta": 118.35}, "sites": [["Cs", "8f", 0.1607, 0.1788, 0.1836], ["Ag", "4e", 0, 0.5952, 0.25], ["H", "4e", 0, 0.8397, 0.25], ["H", "8f", 0.1361, 0.4754, 0.4261]], "relaxed_in": "r²SCAN", "starting_structure": "a guess, made by putting other elements into another crystal's structure, and relaxing or resizing it with learned potentials"}, "ground_state": {"method": "r²SCAN", "program": "dft", "energy_above_hull_meV_per_atom": 11, "band_gap_eV": 2.27, "magnetic_order": "none"}, "notes_on_the_results": {"notes": ["The gap with spin–orbit coupling is HSE06's, less the 0.01 eV that the coupling takes from the gap in r²SCAN on this structure.", "The remaining notes are on the crystal's structure and ground state.", "The crystal lies 11 meV per atom above another structure of this formula, one from our own calculations in space group P2_1/c."]}, "run_times": {"this_property": ["HSE06 single point with band energies (12 atoms, 36 k-points, bands at 3 k-points): 11 s on 16 vCPUs (Intel Xeon).", "r²SCAN+SOC single point with band energies (12 atoms, 36 k-points, with a search for the band edges over many further k-points): 12 s on 16 vCPUs (Intel Xeon).", "Together these used 6.1 vCPU-minutes.", "Of these, the runs added for a study of the band edges with spin–orbit coupling (methods run: r²SCAN+SOC) used 3.2 vCPU-minutes.", "A calculation may also rest on runs that weren't added for it."]}}